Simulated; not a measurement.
{"material": "P2₁/m V₂O₅(001) on R-3 CrGeTe₃(0001)", "family": "junctions of semiconductors and insulators", "design": {"substrate": "CrGeTe3", "film": "V2O5", "fit": 1}, "method": "One abrupt interface between two stoichiometric slabs in vacuum, at 0 K, with the film strained to the substrate. Indices are on the axes of each space group's standard setting. Each crystal was relaxed beforehand in r²SCAN+rVV10 in VASP. The learned potential PET-MAD ranked its faces and endings, and with D3 chose the arrangement, and but for magnetic metals and some other magnets set the film's thinning and inner displacements and each slab's far face, which DFT holds as they are. r²SCAN+rVV10 in our DFT code (PAW, 480 eV, dipole correction) relaxed up to 6 Å on each side of the interface, and the same atoms of each slab alone, for up to three pairs of endings. The values are those of the pair with the highest work of separation less the cost of its two cuts, which is the potential's less what the bare slabs gain in DFT. Band edges are those of the unstrained bulk crystals in HSE06, plus any spin–orbit shift, lined up by the atoms' potentials in each slab's middle, and followed to the interface along any field there. The spin–orbit shifts of CrGeTe₃ are HSE06's own, on that build. They're how far the whole zone's edges move, against the mean potential, when the coupling is turned on.", "check_against_measurements": {"summary": "The valence offsets were compared with published measurements on 103 pairs, whatever face was measured, and the conduction offsets on 40, many of them derived from measured gaps. They were 0.91 and 0.93 eV off (root mean square). Half of the valence offsets were within 0.38 eV, but 19 missed by over 1 eV, and the worst by 3.9 eV. Sorted afterwards, those with a face that is said to be made neutral by a partly filled plane, or with a warning of a field, did no better than predicting no change, and those with a gap of over 6 eV were about 1.2 eV off. The work and the dipole are unchecked. About a fifth of the library was added after this comparison: most of its magnets, ordered alloys and semimetals, every crystal of over 24 atoms, and those with Pr, Nd or a noble gas.", "properties": {"valence offset": {"bar": "missed, with a mean error in a change of 0.92 eV, against a bar of 0.35 and 1.76 for predicting no change", "least_change_taken_as_resolved": "0.95 eV"}, "conduction offset": {"bar": "missed, with a mean error in a change of 0.70 eV, against a bar of 0.35 and 1.42 for predicting no change", "least_change_taken_as_resolved": "0.95 eV"}}}, "known_limit": "Our DFT code often warns that a k-mesh, which is shifted off Γ, lacks the crystal's symmetry. For 107 bulk crystals with that warning, the HSE06 gaps were within 0.1 eV of VASP's. Its effect on the slabs is untested.", "warnings": ["HSE06 can miss a magnet's gap by over 1 eV. It makes those of iron(III)'s and chromium(III)'s oxides too wide, and those of manganese(II)'s compounds too narrow.", "Nothing tests how far the two crystals would react in time, or whether this interface could be grown. Other faces, endings or oxygen contents can give very different values."], "caution": "Some of these results are doubtful; see the notes after them.", "substrate": {"formula": "CrGeTe3", "space_group": "R-3", "lattice_lengths_A": [6.875, 6.875, 20.793], "face": "(0001)", "cells_in_the_ending": 1, "outer_planes_before_relaxing": "Te₃, Ge at 0.5 Å, Cr₂ at 1.7 Å, Ge at 2.9 Å", "on_the_relaxed_bare_face": "each element's outermost atom lies at a depth of 0.0 Å for Te, 0.5 Å for Ge and 1.7 Å for Cr", "hse06_gap_eV": 0.55, "r2scan_rvv10_gap_without_spin_orbit_coupling_eV": 0.65, "spin_orbit_coupling_included": true, "bare_ionisation_energy_eV": 5.11, "bare_electron_affinity_eV": 4.56}, "film": {"formula": "V2O5", "space_group": "P2_1/m", "lattice_lengths_A": [6.248, 3.549, 6.996], "face": "(001)", "cells_in_the_ending": 1, "outer_planes_before_relaxing": "O, VO at 1.5 Å, O₂ at 2.2 Å, V at 2.8 Å", "on_the_relaxed_bare_face": "each element's outermost atom lies at a depth of 0.0 Å for O and 1.5 Å for V", "note": "The lattice lengths are the unstrained crystal's, and the bare levels the strained film's.", "hse06_gap_eV": 2.83, "r2scan_rvv10_gap_without_spin_orbit_coupling_eV": 1.75, "spin_orbit_coupling_included": false, "bare_ionisation_energy_eV": 9.73, "bare_electron_affinity_eV": 6.9}, "fit": "2 cells of V₂O₅(001) on 1 of CrGeTe₃(0001), with [110] along [2-1-10], in 40.9 Å² and 124 atoms; the film is strained by −3.1% and −4.7% in the plane and +6.1% along its normal", "values": {"valence_offset_eV": -2.62, "conduction_offset_eV": -0.34, "work_of_separation_J_per_m2": 0.29, "shortest_distance_across_A": 2.96, "interface_dipole_eV": 2.0, "alignment": "staggered (type II), with the lower conduction edge in V₂O₅ and the higher valence edge in CrGeTe₃"}, "standard_errors": {"valence_offset_eV": 0.2, "conduction_offset_eV": 0.2, "interface_dipole_eV": 0.2}, "definitions": {"valence_offset_eV": "The film's valence edge less the substrate's.", "conduction_offset_eV": "The film's conduction edge less the substrate's.", "work_of_separation_J_per_m2": "The energy to part the interface into two relaxed slabs, with the film still strained.", "shortest_distance_across_A": "The shortest distance between an atom of the substrate and one of the film.", "interface_dipole_eV": "How far joining raises the film's levels against the substrate's, from where a common vacuum level puts them.", "standard_errors": "Rough allowances for tied endings, a field in a slab, charge in r²SCAN's bands or a semimetal's gap on the k-mesh. They aren't statistical, and leave out the method's own error."}, "search": ["the learned potential PET-MAD, with D3's dispersion, relaxed 32 placings, and has a work of separation of 0.41 J/m² for this one", "CrGeTe₃ ends, before relaxing and in one cell of its face, in Te₃, Ge at 0.5 Å, Cr₂ at 1.7 Å, Ge at 2.9 Å", "V₂O₅ ends, before relaxing and in one cell of its face, in O, VO at 1.5 Å, O₂ at 2.2 Å, V at 2.8 Å", "the potential has no spin, and was given Al in place of Cr", "in the search, magnetic CrGeTe₃ kept its bulk's structure throughout"], "other_endings": [], "bonding": "shortest distance across 2.96 Å (O–Ge, the film's atom first); contacts within 1.17 times their covalent radii and 0.7 Å of both atoms' shortest: none", "magnetism": ["bulk CrGeTe₃ is ferromagnetic, with 3.3 µB on Cr and 3.0 µB for each formula unit, which came lowest from 8 collinear starts in VASP's r²SCAN before it was relaxed, though another nearly ties with it; longer and non-collinear orders weren't tried, and the real crystal's may differ", "in our DFT code's spheres, which differ from VASP's, its magnetic atoms nearest the interface have 3.2 µB on Cr, against 3.2 µB on Cr at the bare face; inside the slab they have 3.2 µB on Cr", "CrGeTe₃'s spin–orbit shifts are for one arbitrary direction of its spins", "with spins started as in the bulk, the joined cell has 24.0 µB, and its parts 24.0"], "moments_of_the_structures_atoms_bohr_magnetons": [-0.09, -0.09, -0.09, 0.03, 3.2, 3.19, 0.03, -0.09, -0.09, -0.09, -0.09, -0.09, -0.09, 0.03, 3.2, 3.2, 0.03, -0.09, -0.1, -0.1, -0.09, -0.1, -0.1, 0.03, 3.2, 3.2, 0.03, -0.1, -0.1, -0.1, -0.1, -0.1, -0.1, 0.03, 3.2, 3.19, 0.03, -0.11, -0.11, -0.11, 0.0, 0.0, -0.0, 0.0, 0.0, -0.0, 0.0, -0.0, 0.0, 0.0, 0.0, 0.0, -0.0, 0.0, -0.0, 0.0, -0.0, 0.0, 0.0, -0.0, 0.0, 0.0, -0.0, -0.0, -0.0, 0.0, -0.0, -0.0, -0.0, -0.0, 0.0, -0.0, -0.0, 0.0, -0.0, -0.0, 0.04, -0.01, -0.01, 0.05, -0.01, -0.01, 0.0, 0.0, -0.0, 0.0, 0.0, -0.0, 0.0, 0.0, 0.0, 0.0, -0.0, 0.0, -0.0, 0.0, -0.0, 0.0, -0.0, 0.0, 0.0, -0.0, 0.0, 0.0, -0.0, -0.0, -0.0, 0.0, -0.0, -0.0, -0.0, -0.0, 0.0, -0.0, -0.0, 0.0, -0.0, -0.0, 0.04, -0.01, -0.01, 0.05, -0.01, -0.01], "structure": {"cell_A": [[6.875, 0.0, 0.0], [3.438, 5.954, 0.0], [0.0, 0.0, 64.0]], "symbols": "Te Te Te Ge Cr Cr Ge Te Te Te Te Te Te Ge Cr Cr Ge Te Te Te Te Te Te Ge Cr Cr Ge Te Te Te Te Te Te Ge Cr Cr Ge Te Te Te O O V O O V O O V O O V O O O O V O O V O O V O O V O O O O V O O V O O V O O V O O O O V O O V O O V O O V O O O O V O O V O O V O O V O O O O V O O V O O V O O V O O", "substrate_atoms": 40, "positions_from_the_learned_potential_A": [[2.15, 0.2, 7.56], [5.62, 1.76, 7.56], [2.54, 3.99, 7.56], [6.88, 3.97, 8.09], [3.44, 1.98, 9.26], [6.88, 0.0, 9.3], [6.88, 3.97, 10.47], [1.29, 1.78, 11.01], [4.69, 0.22, 11.01], [4.34, 3.95, 11.01], [9.03, 4.17, 14.49], [5.62, 5.73, 14.49], [5.97, 2.0, 14.49], [3.44, 1.98, 15.02], [3.44, 5.95, 16.19], [6.88, 3.97, 16.24], [3.44, 1.98, 17.4], [8.16, 5.75, 17.94], [4.69, 4.19, 17.94], [7.78, 1.96, 17.94], [5.59, 2.19, 21.42], [2.19, 3.75, 21.42], [2.54, 0.02, 21.42], [3.44, 5.95, 21.95], [6.88, 3.97, 23.12], [3.44, 1.98, 23.17], [3.44, 5.95, 24.34], [4.72, 3.77, 24.87], [8.13, 2.21, 24.87], [7.78, 5.93, 24.87], [2.15, 0.2, 28.35], [5.62, 1.76, 28.35], [2.54, 3.99, 28.35], [6.88, 3.97, 28.88], [3.44, 1.98, 30.05], [6.88, 0.0, 30.1], [6.88, 3.97, 31.27], [1.29, 1.78, 31.8], [4.69, 0.22, 31.8], [4.34, 3.95, 31.8], [8.03, 2.29, 56.44], [4.87, 4.09, 55.01], [1.52, 2.07, 54.95], [0.7, 0.55, 54.32], [6.91, 2.91, 54.01], [5.56, 3.69, 53.53], [4.49, 2.32, 52.96], [2.15, 1.7, 52.58], [1.06, 0.35, 52.02], [6.6, 1.12, 51.5], [5.94, 3.46, 51.18], [5.08, 1.94, 50.57], [5.21, 5.89, 50.54], [8.16, 2.26, 49.03], [5.31, 1.77, 49.03], [4.82, 4.1, 47.52], [1.52, 2.07, 47.48], [0.64, 0.56, 46.83], [6.82, 2.88, 46.63], [5.57, 3.7, 46.04], [4.48, 2.34, 45.49], [2.09, 1.72, 45.15], [1.0, 0.36, 44.6], [6.62, 1.18, 44.0], [5.92, 3.49, 43.81], [5.04, 1.98, 43.16], [5.18, 5.91, 43.12], [8.13, 2.28, 41.61], [5.28, 1.79, 41.61], [4.83, 4.08, 40.04], [1.5, 2.1, 40.08], [0.68, 0.55, 39.43], [6.88, 2.89, 39.11], [5.56, 3.66, 38.58], [4.45, 2.26, 38.03], [2.13, 1.69, 37.65], [1.03, 0.32, 37.12], [6.55, 1.08, 36.64], [5.91, 3.46, 36.45], [5.11, 1.98, 35.68], [5.15, 5.84, 35.62], [5.62, 1.98, 34.2], [9.74, 5.27, 56.44], [3.15, 1.11, 55.01], [3.24, 5.05, 54.95], [2.42, 3.53, 54.32], [8.63, 5.89, 54.01], [3.84, 0.71, 53.53], [6.21, 5.3, 52.96], [3.87, 4.68, 52.58], [2.77, 3.33, 52.02], [8.32, 4.09, 51.5], [4.22, 0.48, 51.18], [6.79, 4.92, 50.57], [3.5, 2.91, 50.54], [9.88, 5.24, 49.03], [7.03, 4.75, 49.03], [3.1, 1.13, 47.52], [3.24, 5.05, 47.48], [2.36, 3.54, 46.83], [8.54, 5.85, 46.63], [3.85, 0.72, 46.04], [6.2, 5.31, 45.49], [3.81, 4.7, 45.15], [2.72, 3.34, 44.6], [8.34, 4.16, 44.0], [4.21, 0.52, 43.81], [6.76, 4.96, 43.16], [3.47, 2.93, 43.12], [9.85, 5.26, 41.61], [6.99, 4.77, 41.61], [3.1, 1.11, 40.17], [3.24, 5.07, 40.08], [2.39, 3.53, 39.44], [8.59, 5.88, 39.17], [3.8, 0.71, 38.72], [6.22, 5.32, 38.03], [3.85, 4.66, 37.67], [2.76, 3.31, 37.1], [8.3, 4.11, 36.63], [4.21, 0.47, 35.96], [6.77, 4.89, 35.69], [3.48, 2.94, 35.6], [7.01, 4.45, 34.19]], "relaxed_positions_A": [[2.15, 0.2, 7.56], [5.62, 1.76, 7.56], [2.54, 3.99, 7.56], [6.88, 3.97, 8.09], [3.44, 1.98, 9.26], [6.88, 0.0, 9.3], [6.88, 3.97, 10.47], [1.29, 1.78, 11.01], [4.69, 0.22, 11.01], [4.34, 3.95, 11.01], [9.03, 4.17, 14.49], [5.62, 5.73, 14.49], [5.97, 2.0, 14.49], [3.44, 1.98, 15.02], [3.44, 5.95, 16.19], [6.88, 3.97, 16.24], [3.44, 1.98, 17.4], [8.16, 5.75, 17.94], [4.69, 4.19, 17.94], [7.78, 1.96, 17.94], [5.59, 2.19, 21.42], [2.19, 3.75, 21.42], [2.54, 0.02, 21.42], [3.44, 5.95, 21.95], [6.88, 3.97, 23.12], [3.44, 1.98, 23.17], [3.44, 5.95, 24.34], [4.72, 3.77, 24.87], [8.13, 2.21, 24.87], [7.78, 5.93, 24.87], [2.16, 0.21, 28.34], [5.61, 1.77, 28.33], [2.53, 3.99, 28.33], [6.87, 3.96, 28.9], [3.44, 1.99, 30.06], [6.88, 0.0, 30.07], [6.87, 3.96, 31.28], [1.29, 1.77, 31.82], [4.71, 0.22, 31.76], [4.33, 3.97, 31.81], [8.01, 2.28, 56.42], [4.85, 4.07, 54.99], [1.5, 2.06, 54.92], [0.68, 0.54, 54.3], [6.89, 2.9, 53.98], [5.55, 3.68, 53.51], [4.47, 2.31, 52.93], [2.13, 1.69, 52.55], [1.04, 0.34, 51.99], [6.58, 1.11, 51.48], [5.92, 3.45, 51.16], [5.06, 1.93, 50.54], [5.2, 5.88, 50.52], [8.14, 2.25, 49.0], [5.29, 1.76, 49.01], [4.8, 4.09, 47.49], [1.51, 2.06, 47.46], [0.63, 0.55, 46.8], [6.8, 2.87, 46.61], [5.55, 3.69, 46.01], [4.46, 2.33, 45.46], [2.07, 1.71, 45.12], [0.98, 0.35, 44.58], [6.6, 1.17, 43.98], [5.91, 3.48, 43.79], [5.02, 1.97, 43.13], [5.17, 5.9, 43.1], [8.11, 2.27, 41.58], [5.26, 1.78, 41.58], [4.83, 4.08, 40.03], [1.5, 2.08, 40.05], [0.68, 0.55, 39.41], [6.89, 2.9, 39.12], [5.57, 3.66, 38.56], [4.45, 2.27, 38.03], [2.13, 1.68, 37.67], [1.03, 0.33, 37.13], [6.55, 1.09, 36.64], [5.9, 3.47, 36.46], [5.11, 1.98, 35.69], [5.15, 5.84, 35.64], [5.6, 1.95, 34.2], [9.73, 5.26, 56.42], [3.14, 1.1, 54.99], [3.22, 5.04, 54.92], [2.4, 3.52, 54.3], [8.61, 5.88, 53.98], [3.83, 0.7, 53.51], [6.19, 5.29, 52.93], [3.85, 4.67, 52.55], [2.76, 3.32, 51.99], [8.3, 4.08, 51.48], [4.2, 0.47, 51.16], [6.78, 4.91, 50.54], [3.48, 2.9, 50.52], [9.86, 5.23, 49.0], [7.01, 4.74, 49.01], [3.08, 1.12, 47.49], [3.22, 5.04, 47.46], [2.35, 3.53, 46.8], [8.52, 5.84, 46.61], [3.83, 0.71, 46.01], [6.18, 5.3, 45.46], [3.79, 4.69, 45.12], [2.7, 3.33, 44.58], [8.32, 4.15, 43.98], [4.19, 0.51, 43.79], [6.74, 4.95, 43.13], [3.45, 2.92, 43.1], [9.83, 5.25, 41.58], [6.98, 4.76, 41.58], [3.11, 1.1, 40.15], [3.24, 5.05, 40.05], [2.4, 3.52, 39.42], [8.6, 5.88, 39.16], [3.81, 0.7, 38.69], [6.21, 5.32, 38.03], [3.85, 4.66, 37.68], [2.75, 3.31, 37.12], [8.29, 4.1, 36.63], [4.2, 0.48, 36.05], [6.78, 4.9, 35.7], [3.48, 2.94, 35.63], [7.04, 4.49, 34.2]], "largest_force_eV_per_A": 0.058}, "notes_on_the_results": {"warnings": ["In the slab of V₂O₅, the elements' potentials have shifted from the bulk's by amounts that differ by 0.26 eV, and their mean places its edges.", "In r²SCAN's narrower gaps the two crystals' bands overlap, so charge that passes between them may make the offsets too small.", "The comparison with measurements had no search of the whole zone, and took every spin–orbit shift from r²SCAN, so it doesn't test how the edges of CrGeTe₃ are found here."]}, "run_times": ["structure search with the learned potential PET-MAD and D3 (124 atoms): 324 s on 16 vCPUs (AMD EPYC).", "r²SCAN+rVV10 potentials and edges of a bulk crystal in our DFT code, 2 runs (10 to 14 atoms): 6 to 16 s each on 16 vCPUs (AMD EPYC).", "HSE06 band edges of a bulk crystal in our DFT code, 2 runs (10 to 14 atoms): 11 to 57 s each on 16 vCPUs (AMD EPYC, Intel Xeon).", "r²SCAN+rVV10 relaxation of a slab in our DFT code (124 atoms): 1,495 s on 60 vCPUs (Intel Xeon).", "r²SCAN+rVV10 single point of a slab in our DFT code (124 atoms): 353 s on 60 vCPUs (Intel Xeon).", "r²SCAN+rVV10 relaxation of a slab in our DFT code, 2 runs (40 to 84 atoms): 64 to 133 s each on 16 vCPUs (AMD EPYC).", "r²SCAN+rVV10 single point of a slab in our DFT code, 2 runs (40 to 84 atoms): 40 to 42 s each on 16 vCPUs (AMD EPYC).", "HSE06 band edges of CrGeTe₃, at listed points and over the zone, in our DFT code (10 atoms): 70 s on 16 vCPUs (AMD EPYC).", "HSE06 band edges of CrGeTe₃ over the zone, without and with spin–orbit coupling, each started from r²SCAN, in our DFT code (10 atoms): 4,321 s on 16 vCPUs (Intel Xeon).", "HSE06 band edges of V₂O₅, at listed points and over the zone, in our DFT code (14 atoms): 12 s on 16 vCPUs (AMD EPYC)."]}